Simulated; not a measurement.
{"formula": "Fr2GdF6", "space_group": "P-62m", "property": "band gap", "method": {"name": "HSE06, without phonons or spin–orbit coupling", "program": "dft", "known_error": "In our tests HSE06 and r²SCAN disagreed on which magnets are half-metals, as on Co₂MnSi and Co₂FeSi, and we have no test of one spin's gap against measurement."}, "notes": ["HSE06 exaggerates a metal's splitting of the spins, and can make a half-metal of one that really has no such gap, or no moments.", "The calculation keeps the crystal's symmetry, so it could miss a gap that needs orbitals or charges to order, or atoms to pair.", "The remaining notes are on the crystal's structure and ground state.", "Nearly all the compounds of Fr from which the hull is built are copies of like elements' compounds, so a missing competing phase is likelier than usual.", "Without a U, r²SCAN can turn an insulating oxide or halide with moments into a metal.", "r²SCAN can choose the wrong magnetic order in a metal."], "values": {"band_gap_eV": 0.0, "gap_of_one_spin_eV": 8.52}, "structure": {"cell": {"a": 7.333, "c": 3.798}, "sites": [["Fr", "2c", "1/3", "2/3", 0], ["Gd", "1b", 0, 0, 0.5], ["F", "3f", 0.205, 0, 0], ["F", "3g", 0.6891, 0, 0.5]], "relaxed_in": "r²SCAN", "starting_structure": "a guess, made by putting other elements into another crystal's structure, with its cell estimated from like compounds, by learned potentials and a fit to DFT's volumes"}, "ground_state": {"method": "r²SCAN", "program": "dft", "energy_above_hull_meV_per_atom": 62, "band_gap_eV": 0.0, "magnetic_order": "ferromagnetic"}, "notes_on_the_results": {"notes": ["It is a half-metal in HSE06: the majority spin has a gap of 8.52 eV, with the Fermi level about 0.9 eV above the gap's lower edge.", "In r²SCAN it is a half-metal too."]}, "run_times": {"this_property": ["HSE06 single point with band energies, 2 runs (9 atoms, 112 k-points, bands at 10 k-points, spin-polarised): 92 s to 1.9 min each on 32 vCPUs (Intel Xeon).", "PBEsol+U single point, 2 runs (9 atoms, 16 k-points, spin-polarised): 12 to 17 s each on 4 vCPUs (Intel Xeon).", "PBEsol+U search for the lowest filling of the orbitals (9 atoms, 16 k-points, spin-polarised, light settings): 6 s on 4 vCPUs (Intel Xeon).", "Together these used 1.9 vCPU-hours."]}}